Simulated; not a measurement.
{"series": "Thermal ALD from Ru(cymene)(chd) and CH3OH", "what_changes": "the film or its face", "about": "These values are gathered from the members' own records, and the series may have further members that aren't given here. A pair of members is compared in the methods that have both. The methods disagree on it if two put it in opposite orders, each by more than any stated margin, and it's otherwise too close to tell if one is within that margin. Signs are counted likewise. A percentage is null where the mean size is within the margin. Agreement between methods doesn't show that they're right.", "quantities": [{"quantity": "the lowest temperature at which one dose of the precursor by itself leaves a C atom a nm² in broken ligands, in K", "methods_and_checks": ["Our own mean-field simulations of thermal ALD on one face of the film, every 25 °C from 50 to 650 °C, with rate constants from plane-wave DFT: rev-vdW-DF2's structures and vibrations, and each functional's single points. Doses are 10 Pa of the precursor for 2 s and 100 Pa of each co-reactant for 10 s. optB88-vdW is close kin to rev-vdW-DF2, and RPBE has no dispersion, which can give a molecule a false barrier to landing. The model has only the film's own surface and buries free carbon only where a quantity says so, so it can miss the decomposition that ends a real window. It assumes that by-products never return, so that an uphill cycle can run, that a dose of Si or B limits itself, and that just one layer of a compound film can react in a cycle, and mixes freely. It also assumes that H and a co-reactant's own species don't crowd the precursor's, though in DFT's layers they do. Many windows rest on that, so a note gives rev-vdW-DF2's value with shared crowding where it differs. Each cycle has its own list of steps, whose choice can change a carbon-bearing precursor's growth hundreds of times, and decide whether there is any. A full layer can jam, since a step's products need their whole size in it, which can give a false lack of growth. Growth can be very sensitive to those sizes: making one residue 7% smaller cut one cycle's a hundredfold, and giving fragments that differ only in H their own sizes, in place of one, moved some onsets by over 200 K, in several functionals alike. Growth counts as the film's where it's near its composition, the precursor doesn't go on depositing with its residues, and no one foreign solid stays favoured, with over one atom a nm² of its foreign elements on the face, through all the doses (in unlimited growth, the precursor's) of the last cycle, or of most of the last ones where they swing. One usually is after some dose, so a real film may be impure. Growth doesn't count as self-limited where a longer dose of the precursor, or of a co-reactant with Al or Zn, was found to raise the deposit steeply, to several layers. All four functionals put every checked deposition from a halide, a carbonyl or RuO4 too far uphill, by about half of its enthalpy's mean size, so a lack of growth, or etching, may be false even where they agree. This model missed our pass mark against published processes (70% of each outcome right, and temperatures within 50 K, better than guessing their median and 75% in order). So did an earlier version, whose cases guided its changes. It ran at its own doses, on flat faces, and is fitted to no case, but wasn't built blind to any. Growth counted, self-limited or not, at any temperature that the paper tried, unless one foreign solid stayed favoured. The figures are rev-vdW-DF2's. Its new cases are too few for a pass. Of 6 processes that grew the metal, it grew it in 3, but all of those are just old cases with one more dose. In 6 that grew an oxide or a nitride, it grew no metal, but nothing else either. For 7 precursors, its temperatures of decomposition were a mean 219 K from the published ones (42% of the absolute temperature; +162 K with its sign), or 120 K (23%; +40 K) if their carbon can become graphite, against 85 K for guessing their median. Many of the published ones are only upper bounds, and one is disputed. On the old cases, which are no test of the changes, it grew the metal in 19 of the 24 that did (RPBE in 4, and rev-vdW-DF2 in 2 if every adsorbate crowds every other), and wrongly in 3 of the 11 that didn't. It was off by 78 K (16%; +58 K) in 18 lowest reported temperatures of growth, against 47 K for guessing, and by 267 K (50%; +255 K) in 8 of decomposition, or 126 K (24%; +37 K) with graphite, against 86 K. Temperatures outside 50 to 650 °C count as those ends, and without graphite 9 of the 15 precursors didn't decompose below 650 °C. Most of the processes that grew the metal burn the ligands of Ru, Rh or Ir, and none confirms the model's growth from a chloride, or of a silicide or an aluminide. The model also missed our pass mark on published processes for Co, Cu, Ni, Pt, W and four nitrides, with no silicide or aluminide among them. They were listed beforehand, but the model was then changed after runs on closely related cycles, and a few weren't calculated. In rev-vdW-DF2 it grew the metal in 13 of 15 that did (7 if every adsorbate crowds every other, and 4 in RPBE), though two of those were only a Cu precursor's own decomposition. The count stayed at 13 until more of nitrogen's steps were added, which made it 14, but that came after these results had been seen, so the gain is no test. It grew the metal in just 2 of 12 more that had been set aside as poorer tests. It grew a conducting nitride in 2 of 10 that did, and only from 450 °C. Of 28 that gave an oxide, another nitride or nothing, it wrongly grew the conductor in 11 (4 with that crowding), and nothing in 14. With O₂ or O₃ as the only co-reactant, all 12 processes of Co, Cu, Ni and W really gave oxides, but it gave the metal in 7. It was off by a mean 122 K (23% of the absolute temperature; +89 K with its sign) in 11 lowest reported temperatures of growth, most of all on the nitrides, against 79 K for guessing their median. In 11 temperatures of decomposition, many only bounds and none on Cu or Ni, it was off by 264 K (51%; +264 K), or 135 K (26%; +84 K) with graphite, against 66 K. Those figures count as 650 °C the 2 that didn't grow below that, and the 7 that didn't decompose (1 with graphite)."], "members": [{"member": "Ru(0001)", "note": "None up to 923 K in RPBE. Perhaps lower in rev-vdW-DF2, r²SCAN+rVV10 and optB88-vdW. The precursor's carbon has no sink in the model's main runs, so any that stays shuts the face, and limits the growth by assumption. A lack of deposition by the precursor alone, or a window's upper end, is therefore no sign that it's stable. In the other limit, if its carbon can also become graphite with no barrier, which may be too easy, the precursor alone first goes on depositing at 250 °C in rev-vdW-DF2. Only bare C atoms and chains become graphite, so any other fragments can jam the face, and delay that by over 100 K.", "rev-vdW-DF2": 323.0, "r²SCAN+rVV10": 323.0, "optB88-vdW": 323.0}, {"member": "Ru(10-11)", "note": "None up to 923 K in RPBE. Perhaps lower in rev-vdW-DF2, r²SCAN+rVV10 and optB88-vdW. The precursor's carbon has no sink in the model's main runs, so any that stays shuts the face, and limits the growth by assumption. A lack of deposition by the precursor alone, or a window's upper end, is therefore no sign that it's stable. In the other limit, if its carbon can also become graphite with no barrier, which may be too easy, the precursor alone first goes on depositing at 300 °C in rev-vdW-DF2. Only bare C atoms and chains become graphite, so any other fragments can jam the face, and delay that by over 100 K.", "rev-vdW-DF2": 323.0, "r²SCAN+rVV10": 323.0, "optB88-vdW": 323.0}, {"member": "Ru(10-15)", "note": "Perhaps lower in rev-vdW-DF2, r²SCAN+rVV10, optB88-vdW and RPBE. In the model all sites are alike, and each fragment and top has the best place that was found, so on this face every site can act as the step's edge, and the terraces have no paths of their own. As the precursor lands, a ligand already lets go of much of its hold on the metal, so its binding includes that, and its first barriers aren't those of the whole molecule. Whether a search finds such a form is partly chance, and can make similar precursors' binding differ by over 2 eV. The precursor's carbon has no sink in the model's main runs, so any that stays shuts the face, and limits the growth by assumption. A lack of deposition by the precursor alone, or a window's upper end, is therefore no sign that it's stable. In the other limit, if its carbon can also become graphite with no barrier, which may be too easy, the precursor alone first goes on depositing at 225 °C in rev-vdW-DF2. Only bare C atoms and chains become graphite, so any other fragments can jam the face, and delay that by over 100 K.", "rev-vdW-DF2": 323.0, "r²SCAN+rVV10": 323.0, "optB88-vdW": 323.0, "RPBE": 323.0}], "agreement": {"margin": 25.0, "all methods but RPBE": {"on_each_member's_sign": {"agree": 3, "disagree": 0}, "on_each_pair's_order": {"agree": 0, "disagree": 0, "too_close_to_tell": 3}}, "all methods": {"on_each_member's_sign": {"agree": 3, "disagree": 0}, "on_each_pair's_order": {"agree": 0, "disagree": 0, "too_close_to_tell": 3}}, "r²SCAN+rVV10 against rev-vdW-DF2": {"on_each_member's_sign": {"agree": 3, "disagree": 0}, "on_each_pair's_order": {"agree": 0, "disagree": 0, "too_close_to_tell": 3}, "mean_difference": 0.0, "mean_absolute_difference_as_percent_of_the_mean_size": 0.0, "mean_absolute_difference_in_changes_between_members_as_percent_of_their_mean_size": null}, "optB88-vdW against rev-vdW-DF2": {"on_each_member's_sign": {"agree": 3, "disagree": 0}, "on_each_pair's_order": {"agree": 0, "disagree": 0, "too_close_to_tell": 3}, "mean_difference": 0.0, "mean_absolute_difference_as_percent_of_the_mean_size": 0.0, "mean_absolute_difference_in_changes_between_members_as_percent_of_their_mean_size": null}}}, {"quantity": "the lowest temperature at which the precursor by itself goes on depositing if its carbon can also become graphite with no barrier, in K", "methods_and_checks": ["Our own mean-field simulations of thermal ALD on one face of the film, every 25 °C from 50 to 650 °C, with rate constants from plane-wave DFT: rev-vdW-DF2's structures and vibrations, and each functional's single points. Doses are 10 Pa of the precursor for 2 s and 100 Pa of each co-reactant for 10 s. optB88-vdW is close kin to rev-vdW-DF2, and RPBE has no dispersion, which can give a molecule a false barrier to landing. The model has only the film's own surface and buries free carbon only where a quantity says so, so it can miss the decomposition that ends a real window. It assumes that by-products never return, so that an uphill cycle can run, that a dose of Si or B limits itself, and that just one layer of a compound film can react in a cycle, and mixes freely. It also assumes that H and a co-reactant's own species don't crowd the precursor's, though in DFT's layers they do. Many windows rest on that, so a note gives rev-vdW-DF2's value with shared crowding where it differs. Each cycle has its own list of steps, whose choice can change a carbon-bearing precursor's growth hundreds of times, and decide whether there is any. A full layer can jam, since a step's products need their whole size in it, which can give a false lack of growth. Growth can be very sensitive to those sizes: making one residue 7% smaller cut one cycle's a hundredfold, and giving fragments that differ only in H their own sizes, in place of one, moved some onsets by over 200 K, in several functionals alike. Growth counts as the film's where it's near its composition, the precursor doesn't go on depositing with its residues, and no one foreign solid stays favoured, with over one atom a nm² of its foreign elements on the face, through all the doses (in unlimited growth, the precursor's) of the last cycle, or of most of the last ones where they swing. One usually is after some dose, so a real film may be impure. Growth doesn't count as self-limited where a longer dose of the precursor, or of a co-reactant with Al or Zn, was found to raise the deposit steeply, to several layers. All four functionals put every checked deposition from a halide, a carbonyl or RuO4 too far uphill, by about half of its enthalpy's mean size, so a lack of growth, or etching, may be false even where they agree. This model missed our pass mark against published processes (70% of each outcome right, and temperatures within 50 K, better than guessing their median and 75% in order). So did an earlier version, whose cases guided its changes. It ran at its own doses, on flat faces, and is fitted to no case, but wasn't built blind to any. Growth counted, self-limited or not, at any temperature that the paper tried, unless one foreign solid stayed favoured. The figures are rev-vdW-DF2's. Its new cases are too few for a pass. Of 6 processes that grew the metal, it grew it in 3, but all of those are just old cases with one more dose. In 6 that grew an oxide or a nitride, it grew no metal, but nothing else either. For 7 precursors, its temperatures of decomposition were a mean 219 K from the published ones (42% of the absolute temperature; +162 K with its sign), or 120 K (23%; +40 K) if their carbon can become graphite, against 85 K for guessing their median. Many of the published ones are only upper bounds, and one is disputed. On the old cases, which are no test of the changes, it grew the metal in 19 of the 24 that did (RPBE in 4, and rev-vdW-DF2 in 2 if every adsorbate crowds every other), and wrongly in 3 of the 11 that didn't. It was off by 78 K (16%; +58 K) in 18 lowest reported temperatures of growth, against 47 K for guessing, and by 267 K (50%; +255 K) in 8 of decomposition, or 126 K (24%; +37 K) with graphite, against 86 K. Temperatures outside 50 to 650 °C count as those ends, and without graphite 9 of the 15 precursors didn't decompose below 650 °C. Most of the processes that grew the metal burn the ligands of Ru, Rh or Ir, and none confirms the model's growth from a chloride, or of a silicide or an aluminide. The model also missed our pass mark on published processes for Co, Cu, Ni, Pt, W and four nitrides, with no silicide or aluminide among them. They were listed beforehand, but the model was then changed after runs on closely related cycles, and a few weren't calculated. In rev-vdW-DF2 it grew the metal in 13 of 15 that did (7 if every adsorbate crowds every other, and 4 in RPBE), though two of those were only a Cu precursor's own decomposition. The count stayed at 13 until more of nitrogen's steps were added, which made it 14, but that came after these results had been seen, so the gain is no test. It grew the metal in just 2 of 12 more that had been set aside as poorer tests. It grew a conducting nitride in 2 of 10 that did, and only from 450 °C. Of 28 that gave an oxide, another nitride or nothing, it wrongly grew the conductor in 11 (4 with that crowding), and nothing in 14. With O₂ or O₃ as the only co-reactant, all 12 processes of Co, Cu, Ni and W really gave oxides, but it gave the metal in 7. It was off by a mean 122 K (23% of the absolute temperature; +89 K with its sign) in 11 lowest reported temperatures of growth, most of all on the nitrides, against 79 K for guessing their median. In 11 temperatures of decomposition, many only bounds and none on Cu or Ni, it was off by 264 K (51%; +264 K), or 135 K (26%; +84 K) with graphite, against 66 K. Those figures count as 650 °C the 2 that didn't grow below that, and the 7 that didn't decompose (1 with graphite)."], "members": [{"member": "Ru(0001)", "note": "No temperature can be given in RPBE. The precursor's carbon has no sink in the model's main runs, so any that stays shuts the face, and limits the growth by assumption. A lack of deposition by the precursor alone, or a window's upper end, is therefore no sign that it's stable. In the other limit, if its carbon can also become graphite with no barrier, which may be too easy, the precursor alone first goes on depositing at 250 °C in rev-vdW-DF2. Only bare C atoms and chains become graphite, so any other fragments can jam the face, and delay that by over 100 K.", "rev-vdW-DF2": 523.0, "r²SCAN+rVV10": 573.0, "optB88-vdW": 498.0}, {"member": "Ru(10-11)", "note": "No temperature can be given in RPBE. The precursor's carbon has no sink in the model's main runs, so any that stays shuts the face, and limits the growth by assumption. A lack of deposition by the precursor alone, or a window's upper end, is therefore no sign that it's stable. In the other limit, if its carbon can also become graphite with no barrier, which may be too easy, the precursor alone first goes on depositing at 300 °C in rev-vdW-DF2. Only bare C atoms and chains become graphite, so any other fragments can jam the face, and delay that by over 100 K.", "rev-vdW-DF2": 573.0, "r²SCAN+rVV10": 623.0, "optB88-vdW": 573.0}, {"member": "Ru(10-15)", "note": "With shared crowding, 423 K. In the model all sites are alike, and each fragment and top has the best place that was found, so on this face every site can act as the step's edge, and the terraces have no paths of their own. As the precursor lands, a ligand already lets go of much of its hold on the metal, so its binding includes that, and its first barriers aren't those of the whole molecule. Whether a search finds such a form is partly chance, and can make similar precursors' binding differ by over 2 eV. The precursor's carbon has no sink in the model's main runs, so any that stays shuts the face, and limits the growth by assumption. A lack of deposition by the precursor alone, or a window's upper end, is therefore no sign that it's stable. In the other limit, if its carbon can also become graphite with no barrier, which may be too easy, the precursor alone first goes on depositing at 225 °C in rev-vdW-DF2. Only bare C atoms and chains become graphite, so any other fragments can jam the face, and delay that by over 100 K.", "rev-vdW-DF2": 498.0, "r²SCAN+rVV10": 548.0, "optB88-vdW": 448.0, "RPBE": 398.0}], "agreement": {"margin": 25.0, "all methods but RPBE": {"on_each_member's_sign": {"agree": 3, "disagree": 0}, "on_each_pair's_order": {"agree": 2, "disagree": 0, "too_close_to_tell": 1}}, "all methods": {"on_each_member's_sign": {"agree": 3, "disagree": 0}, "on_each_pair's_order": {"agree": 2, "disagree": 0, "too_close_to_tell": 1}}, "r²SCAN+rVV10 against rev-vdW-DF2": {"on_each_member's_sign": {"agree": 3, "disagree": 0}, "on_each_pair's_order": {"agree": 2, "disagree": 0, "too_close_to_tell": 1}, "mean_difference": 50.0, "mean_absolute_difference_as_percent_of_the_mean_size": 9.4, "mean_absolute_difference_in_changes_between_members_as_percent_of_their_mean_size": 0.0}, "optB88-vdW against rev-vdW-DF2": {"on_each_member's_sign": {"agree": 3, "disagree": 0}, "on_each_pair's_order": {"agree": 2, "disagree": 0, "too_close_to_tell": 1}, "mean_difference": -25.0, "mean_absolute_difference_as_percent_of_the_mean_size": 4.7, "mean_absolute_difference_in_changes_between_members_as_percent_of_their_mean_size": 66.7}}}, {"quantity": "the width of the film's window of self-limited growth up to 400 °C, in K (25 for each temperature in it)", "methods_and_checks": ["Our own mean-field simulations of thermal ALD on one face of the film, every 25 °C from 50 to 650 °C, with rate constants from plane-wave DFT: rev-vdW-DF2's structures and vibrations, and each functional's single points. Doses are 10 Pa of the precursor for 2 s and 100 Pa of each co-reactant for 10 s. optB88-vdW is close kin to rev-vdW-DF2, and RPBE has no dispersion, which can give a molecule a false barrier to landing. The model has only the film's own surface and buries free carbon only where a quantity says so, so it can miss the decomposition that ends a real window. It assumes that by-products never return, so that an uphill cycle can run, that a dose of Si or B limits itself, and that just one layer of a compound film can react in a cycle, and mixes freely. It also assumes that H and a co-reactant's own species don't crowd the precursor's, though in DFT's layers they do. Many windows rest on that, so a note gives rev-vdW-DF2's value with shared crowding where it differs. Each cycle has its own list of steps, whose choice can change a carbon-bearing precursor's growth hundreds of times, and decide whether there is any. A full layer can jam, since a step's products need their whole size in it, which can give a false lack of growth. Growth can be very sensitive to those sizes: making one residue 7% smaller cut one cycle's a hundredfold, and giving fragments that differ only in H their own sizes, in place of one, moved some onsets by over 200 K, in several functionals alike. Growth counts as the film's where it's near its composition, the precursor doesn't go on depositing with its residues, and no one foreign solid stays favoured, with over one atom a nm² of its foreign elements on the face, through all the doses (in unlimited growth, the precursor's) of the last cycle, or of most of the last ones where they swing. One usually is after some dose, so a real film may be impure. Growth doesn't count as self-limited where a longer dose of the precursor, or of a co-reactant with Al or Zn, was found to raise the deposit steeply, to several layers. All four functionals put every checked deposition from a halide, a carbonyl or RuO4 too far uphill, by about half of its enthalpy's mean size, so a lack of growth, or etching, may be false even where they agree. This model missed our pass mark against published processes (70% of each outcome right, and temperatures within 50 K, better than guessing their median and 75% in order). So did an earlier version, whose cases guided its changes. It ran at its own doses, on flat faces, and is fitted to no case, but wasn't built blind to any. Growth counted, self-limited or not, at any temperature that the paper tried, unless one foreign solid stayed favoured. The figures are rev-vdW-DF2's. Its new cases are too few for a pass. Of 6 processes that grew the metal, it grew it in 3, but all of those are just old cases with one more dose. In 6 that grew an oxide or a nitride, it grew no metal, but nothing else either. For 7 precursors, its temperatures of decomposition were a mean 219 K from the published ones (42% of the absolute temperature; +162 K with its sign), or 120 K (23%; +40 K) if their carbon can become graphite, against 85 K for guessing their median. Many of the published ones are only upper bounds, and one is disputed. On the old cases, which are no test of the changes, it grew the metal in 19 of the 24 that did (RPBE in 4, and rev-vdW-DF2 in 2 if every adsorbate crowds every other), and wrongly in 3 of the 11 that didn't. It was off by 78 K (16%; +58 K) in 18 lowest reported temperatures of growth, against 47 K for guessing, and by 267 K (50%; +255 K) in 8 of decomposition, or 126 K (24%; +37 K) with graphite, against 86 K. Temperatures outside 50 to 650 °C count as those ends, and without graphite 9 of the 15 precursors didn't decompose below 650 °C. Most of the processes that grew the metal burn the ligands of Ru, Rh or Ir, and none confirms the model's growth from a chloride, or of a silicide or an aluminide. The model also missed our pass mark on published processes for Co, Cu, Ni, Pt, W and four nitrides, with no silicide or aluminide among them. They were listed beforehand, but the model was then changed after runs on closely related cycles, and a few weren't calculated. In rev-vdW-DF2 it grew the metal in 13 of 15 that did (7 if every adsorbate crowds every other, and 4 in RPBE), though two of those were only a Cu precursor's own decomposition. The count stayed at 13 until more of nitrogen's steps were added, which made it 14, but that came after these results had been seen, so the gain is no test. It grew the metal in just 2 of 12 more that had been set aside as poorer tests. It grew a conducting nitride in 2 of 10 that did, and only from 450 °C. Of 28 that gave an oxide, another nitride or nothing, it wrongly grew the conductor in 11 (4 with that crowding), and nothing in 14. With O₂ or O₃ as the only co-reactant, all 12 processes of Co, Cu, Ni and W really gave oxides, but it gave the metal in 7. It was off by a mean 122 K (23% of the absolute temperature; +89 K with its sign) in 11 lowest reported temperatures of growth, most of all on the nitrides, against 79 K for guessing their median. In 11 temperatures of decomposition, many only bounds and none on Cu or Ni, it was off by 264 K (51%; +264 K), or 135 K (26%; +84 K) with graphite, against 66 K. Those figures count as 650 °C the 2 that didn't grow below that, and the 7 that didn't decompose (1 with graphite)."], "members": [{"member": "Ru(0001)", "note": "The precursor's carbon has no sink in the model's main runs, so any that stays shuts the face, and limits the growth by assumption. A lack of deposition by the precursor alone, or a window's upper end, is therefore no sign that it's stable. In the other limit, if its carbon can also become graphite with no barrier, which may be too easy, the precursor alone first goes on depositing at 250 °C in rev-vdW-DF2. Only bare C atoms and chains become graphite, so any other fragments can jam the face, and delay that by over 100 K.", "rev-vdW-DF2": 0.0, "r²SCAN+rVV10": 0.0, "optB88-vdW": 0.0, "RPBE": 0.0}, {"member": "Ru(10-11)", "note": "The precursor's carbon has no sink in the model's main runs, so any that stays shuts the face, and limits the growth by assumption. A lack of deposition by the precursor alone, or a window's upper end, is therefore no sign that it's stable. In the other limit, if its carbon can also become graphite with no barrier, which may be too easy, the precursor alone first goes on depositing at 300 °C in rev-vdW-DF2. Only bare C atoms and chains become graphite, so any other fragments can jam the face, and delay that by over 100 K.", "rev-vdW-DF2": 0.0, "r²SCAN+rVV10": 0.0, "optB88-vdW": 0.0, "RPBE": 0.0}, {"member": "Ru(10-15)", "note": "In the model all sites are alike, and each fragment and top has the best place that was found, so on this face every site can act as the step's edge, and the terraces have no paths of their own. As the precursor lands, a ligand already lets go of much of its hold on the metal, so its binding includes that, and its first barriers aren't those of the whole molecule. Whether a search finds such a form is partly chance, and can make similar precursors' binding differ by over 2 eV. The precursor's carbon has no sink in the model's main runs, so any that stays shuts the face, and limits the growth by assumption. A lack of deposition by the precursor alone, or a window's upper end, is therefore no sign that it's stable. In the other limit, if its carbon can also become graphite with no barrier, which may be too easy, the precursor alone first goes on depositing at 225 °C in rev-vdW-DF2. Only bare C atoms and chains become graphite, so any other fragments can jam the face, and delay that by over 100 K. Growth counts as self-limited at 300 °C in optB88-vdW; 500 to 550 °C in RPBE, though it's unlimited at a lower temperature. Only thresholds tell the two apart, so it may still rise in step with the dose.", "rev-vdW-DF2": 0.0, "r²SCAN+rVV10": 0.0, "optB88-vdW": 0.0, "RPBE": 0.0}], "agreement": {"margin": 25.0, "all methods but RPBE": {"on_each_member's_sign": {"agree": 0, "disagree": 0, "too_close_to_tell": 3}, "on_each_pair's_order": {"agree": 0, "disagree": 0, "too_close_to_tell": 3}}, "all methods": {"on_each_member's_sign": {"agree": 0, "disagree": 0, "too_close_to_tell": 3}, "on_each_pair's_order": {"agree": 0, "disagree": 0, "too_close_to_tell": 3}}, "r²SCAN+rVV10 against rev-vdW-DF2": {"on_each_member's_sign": {"agree": 0, "disagree": 0, "too_close_to_tell": 3}, "on_each_pair's_order": {"agree": 0, "disagree": 0, "too_close_to_tell": 3}, "mean_difference": 0.0, "mean_absolute_difference_as_percent_of_the_mean_size": null, "mean_absolute_difference_in_changes_between_members_as_percent_of_their_mean_size": null}, "optB88-vdW against rev-vdW-DF2": {"on_each_member's_sign": {"agree": 0, "disagree": 0, "too_close_to_tell": 3}, "on_each_pair's_order": {"agree": 0, "disagree": 0, "too_close_to_tell": 3}, "mean_difference": 0.0, "mean_absolute_difference_as_percent_of_the_mean_size": null, "mean_absolute_difference_in_changes_between_members_as_percent_of_their_mean_size": null}, "RPBE against rev-vdW-DF2": {"on_each_member's_sign": {"agree": 0, "disagree": 0, "too_close_to_tell": 3}, "on_each_pair's_order": {"agree": 0, "disagree": 0, "too_close_to_tell": 3}, "mean_difference": 0.0, "mean_absolute_difference_as_percent_of_the_mean_size": null, "mean_absolute_difference_in_changes_between_members_as_percent_of_their_mean_size": null}}}]}